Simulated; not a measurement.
{"formula": "Cm2Br5", "space_group": "P2_1/m", "property": "effective masses", "method": {"name": "r²SCAN+rVV10 without spin–orbit coupling or phonons, as the bare bands' conductivity masses, averaged over each edge's carriers at 300 K", "program": "The DFT code and BoltzTraP2 26.3.1", "known_error": "We have no test on magnets or on bands as narrow as its electrons', whose masses depend strongly on the functional, and whose real carriers often hop as small polarons."}, "notes": ["A carrier's mass is the harmonic mean over directions.", "The distance to the next band is the least at one k-point, among the states within 0.1 eV of the edge.", "The moments are held in their order, which a real crystal may have lost at 300 K. Another order, even of nearly the same energy, can halve or double a heavy mass.", "Values are capped at 50 mₑ. A heavier mass is only rough, and the interpolation's noise can make it far too light.", "In reality an actinide's 5f bands are much changed by spin–orbit coupling and by correlation, which are left out, so the figures for any edge that is made of them are only a rough guide.", "The remaining notes are on the crystal's structure and ground state.", "Nearly all the compounds of Cm from which the hull is built are copies of like elements' compounds, so a missing competing phase is likelier than usual.", "A non-collinear magnetic order, of which none was calculated, may be lower.", "The ground state's band edges weren't searched for again with spin–orbit coupling, so its gap with that may be too wide. The ground state's two gaps alone don't show whether spin–orbit coupling has inverted the bands.", "With spin–orbit coupling a gap in r²SCAN+rVV10 is usually too narrow, unless the bands are inverted, so it needn't be nearer the real one than the gap without.", "r²SCAN+rVV10 can choose the wrong magnetic order, or give one to a crystal that really has none."], "caution": "Some of these results are doubtful; see the notes after them.", "values": {"electron_mass_mₑ": 25, "electron_masses_by_direction_mₑ": {"along b": 8.6, "along a": "over 50", "along c": "over 50"}, "electron_mass_within_layers_mₑ": 17, "electron_density_of_states_mass_mₑ": 13, "effective_density_of_conduction_states_at_300_K_per_cm3": 1.2e+21, "distance_to_the_next_conduction_band_of_its_spin_eV": 0.0, "hole_mass_mₑ": 2.3, "hole_masses_by_direction_mₑ": {"along b": 1.4, "along a": 1.7, "along c": "over 50"}, "hole_mass_within_layers_mₑ": 2.2, "hole_density_of_states_mass_mₑ": 2.9, "effective_density_of_valence_states_at_300_K_per_cm3": 1.2e+20, "distance_to_the_next_valence_band_of_its_spin_eV": 0.03}, "structure": {"cell": {"a": 7.867, "b": 4.051, "c": 13.161, "beta": 89.96}, "sites": [["Cm", "2e", 0.0799, 0.25, 0.3409], ["Cm", "2e", 0.59, 0.25, 0.8415], ["Br", "2e", 0.145, 0.25, 0.1169], ["Br", "2e", 0.1596, 0.25, 0.7258], ["Br", "2e", 0.4545, 0.25, 0.3197], ["Br", "2e", 0.6444, 0.25, 0.0727], ["Br", "2e", 0.8084, 0.25, 0.5089]], "relaxed_in": "r²SCAN+rVV10", "starting_structure": "a guess, made by putting other elements into another crystal's structure, with its cell estimated from like compounds, by learned potentials and a fit to DFT's volumes"}, "ground_state": {"method": "r²SCAN+rVV10", "program": "dft", "energy_above_hull_meV_per_atom": 0, "magnetic_order": "antiferromagnetic"}, "notes_on_the_results": {"notes": ["Electrons: 8.60 mₑ along b, 350 along a and over 100000 along c, with a harmonic mean of 25.2. Within the layers the mass runs from 8.60 mₑ along b to 1300 along [10−1], with a harmonic mean of 17.1, or 14.7 with the heavier counted as 50. Their density-of-states mass, with all bands and valleys, is 13.2 mₑ. Two bands of one spin meet at the edge, to within 5 meV.", "Holes: 1.35 mₑ along b, 1.74 along a and over 31000 along c, with a harmonic mean of 2.28. Within the layers the mass runs from 1.35 mₑ along b to 6.61 along [10−1], with a harmonic mean of 2.25. Their density-of-states mass, with all bands and valleys, is 2.88 mₑ. At the edge's own wavevector, the next band of its spin lies 0.09 eV lower. Among the states within 0.1 eV of the edge, that vertical distance falls to about 0.03 eV.", "The gap of these bands, 0.42 eV, is well under HSE06's, 1.17, so their edges may be other states than the real ones, or have other shapes.", "The magnetic cell is twice as large as the crystal's primitive cell. That folds the bands, so the next band can be the same one, brought from another wavevector.", "The remaining notes are on the crystal's structure and ground state.", "In r²SCAN+rVV10, a gap as narrow as this crystal's is often half the real one, or less."]}, "run_times": {"this_property": ["r²SCAN+rVV10 single point with band energies, 6 runs (28 atoms, 48 k-points, spin-polarised): from 1.8 min (bands at 2 k-points) to 24 min (bands at 320 k-points) on 16 vCPUs (Intel Xeon), summing to 58 min.", "BoltzTraP2, band interpolation and Boltzmann transport (28 atoms, 40 bands, 369 irreducible k-points): 6 s on 4 vCPUs (Intel Xeon).", "Together these used 15 vCPU-hours."]}}